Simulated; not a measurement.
{"series": "Selective deposition: each precursor on a layer of HBpin [pinacolborane] on bare Mo(110)", "what_changes": "the precursor", "about": "These values are gathered from the members' own records, and the series may have further members that aren't given here. A pair of members is compared in the methods that have both. The methods disagree on it if two put it in opposite orders, each by more than any stated margin, and it's otherwise too close to tell if one is within that margin. Signs are counted likewise. A percentage is null where the mean size is within the margin. Agreement between methods doesn't show that they're right.", "quantities": [{"quantity": "the whole precursor's adsorption energy on the full layer, in eV", "methods_and_checks": ["Plane-wave PAW DFT on slabs in the DFT code. Learned potentials proposed the structures, r²SCAN+rVV10 converged them, and any other method is a single point on those. Energies have no zero-point terms. Each member has the fastest of its searched reactions, by transition-state theory at 250 °C and 10 Pa, so the sort can change along the series. A product can fall back until its by-product leaves, or until a further step uses it up, which is assumed to take a second. An H atom that splits off an arriving molecule on a metal is assumed not to return. The layer is one packing in a small periodic cell, on an ideal slab, and a missing molecule repeats in every cell. A real layer has a range of gaps, and boundaries and dirt, and can spread aside to make room. A co-reactant can also change it, as by hydrolysing a silane's remaining ligands. So these numbers don't say whether a real film grows. No barrier in a layer has been checked against a measurement. Forty cases on layers were searched again, from another seed and with twice the effort. In r²SCAN+rVV10, 76 bound states moved by 0.06 eV on average (5% of the binding), and three were lower by 0.2 to 0.9 eV. 126 reactions' tops moved by 0.15 eV (13% of their mean distance from the gas's level): 12 were lower by 0.2 to 1.3 eV, and 14 higher by 0.2 to 1.0. So the fastest rate at 250 °C moved over a hundredfold on 17 of 75 faces. Both searches share their potentials and their rules for sites, and can miss the same path. These are calculated steps on ideal slabs, and no forecast of whether or where a film grows, even where the methods agree. A rule that we built on such steps called 22 of 50 published cases of selective deposition rightly (44%), where always saying “no selectivity” gets 25."], "members": [{"member": "MoCl₅ [molybdenum pentachloride]", "note": "It's held by a transfer of charge, with no bond, and so this depends on its coverage.", "r²SCAN+rVV10": -2.3, "rev-vdW-DF2": -1.84, "optB88-vdW": -2.12}, {"member": "MoO₂Cl₂ [dichlorodioxomolybdenum]", "note": "It's held by a transfer of charge, with no bond, and so this depends on its coverage.", "r²SCAN+rVV10": -1.07, "rev-vdW-DF2": -0.92, "optB88-vdW": -1.12}], "agreement": {"margin": 0.1, "all methods": {"on_each_member's_sign": {"agree": 2, "disagree": 0}, "on_each_pair's_order": {"agree": 1, "disagree": 0}}, "rev-vdW-DF2 against r²SCAN+rVV10": {"on_each_member's_sign": {"agree": 2, "disagree": 0}, "on_each_pair's_order": {"agree": 1, "disagree": 0}, "mean_difference": 0.305, "mean_absolute_difference_as_percent_of_the_mean_size": 18.1, "mean_absolute_difference_in_changes_between_members_as_percent_of_their_mean_size": 25.2}, "optB88-vdW against r²SCAN+rVV10": {"on_each_member's_sign": {"agree": 2, "disagree": 0}, "on_each_pair's_order": {"agree": 1, "disagree": 0}, "mean_difference": 0.065, "mean_absolute_difference_as_percent_of_the_mean_size": 6.8, "mean_absolute_difference_in_changes_between_members_as_percent_of_their_mean_size": 18.7}}}, {"quantity": "the energy of the fastest reaction's top on the full layer, from the reactants, in eV", "methods_and_checks": ["Plane-wave PAW DFT on slabs in the DFT code. Learned potentials proposed the structures, r²SCAN+rVV10 converged them, and any other method is a single point on those. Energies have no zero-point terms. Each member has the fastest of its searched reactions, by transition-state theory at 250 °C and 10 Pa, so the sort can change along the series. A product can fall back until its by-product leaves, or until a further step uses it up, which is assumed to take a second. An H atom that splits off an arriving molecule on a metal is assumed not to return. The layer is one packing in a small periodic cell, on an ideal slab, and a missing molecule repeats in every cell. A real layer has a range of gaps, and boundaries and dirt, and can spread aside to make room. A co-reactant can also change it, as by hydrolysing a silane's remaining ligands. So these numbers don't say whether a real film grows. No barrier in a layer has been checked against a measurement. Forty cases on layers were searched again, from another seed and with twice the effort. In r²SCAN+rVV10, 76 bound states moved by 0.06 eV on average (5% of the binding), and three were lower by 0.2 to 0.9 eV. 126 reactions' tops moved by 0.15 eV (13% of their mean distance from the gas's level): 12 were lower by 0.2 to 1.3 eV, and 14 higher by 0.2 to 1.0. So the fastest rate at 250 °C moved over a hundredfold on 17 of 75 faces. Both searches share their potentials and their rules for sites, and can miss the same path. These are calculated steps on ideal slabs, and no forecast of whether or where a film grows, even where the methods agree. A rule that we built on such steps called 22 of 50 published cases of selective deposition rightly (44%), where always saying “no selectivity” gets 25."], "members": [{"member": "MoCl₅ [molybdenum pentachloride]", "note": "[C₆H₁₂BO₂]* + MoCl₅ → Cl* + [C₆H₁₂BO₂]MoCl₄*, where the inhibitor's group is in square brackets. Its top is a constrained structure, and no saddle.", "r²SCAN+rVV10": -1.42, "rev-vdW-DF2": -0.46, "optB88-vdW": -0.73}, {"member": "MoO₂Cl₂ [dichlorodioxomolybdenum]", "note": "[C₆H₁₂BO₂]* + MoO₂Cl₂ → Cl* + [C₆H₁₂BO₂]MoO₂Cl*, where the inhibitor's group is in square brackets. Its top is a constrained structure, and no saddle.", "r²SCAN+rVV10": -0.01, "rev-vdW-DF2": 0.46, "optB88-vdW": 0.24}], "agreement": {"margin": 0.1, "all methods": {"on_each_member's_sign": {"agree": 1, "disagree": 0, "too_close_to_tell": 1}, "on_each_pair's_order": {"agree": 1, "disagree": 0}}, "rev-vdW-DF2 against r²SCAN+rVV10": {"on_each_member's_sign": {"agree": 1, "disagree": 0, "too_close_to_tell": 1}, "on_each_pair's_order": {"agree": 1, "disagree": 0}, "mean_difference": 0.715, "mean_absolute_difference_as_percent_of_the_mean_size": 100.0, "mean_absolute_difference_in_changes_between_members_as_percent_of_their_mean_size": 34.8}, "optB88-vdW against r²SCAN+rVV10": {"on_each_member's_sign": {"agree": 1, "disagree": 0, "too_close_to_tell": 1}, "on_each_pair's_order": {"agree": 1, "disagree": 0}, "mean_difference": 0.47, "mean_absolute_difference_as_percent_of_the_mean_size": 65.7, "mean_absolute_difference_in_changes_between_members_as_percent_of_their_mean_size": 31.2}}}, {"quantity": "the whole precursor's adsorption energy on the layer with one molecule missing, in eV", "methods_and_checks": ["Plane-wave PAW DFT on slabs in the DFT code. Learned potentials proposed the structures, r²SCAN+rVV10 converged them, and any other method is a single point on those. Energies have no zero-point terms. Each member has the fastest of its searched reactions, by transition-state theory at 250 °C and 10 Pa, so the sort can change along the series. A product can fall back until its by-product leaves, or until a further step uses it up, which is assumed to take a second. An H atom that splits off an arriving molecule on a metal is assumed not to return. The layer is one packing in a small periodic cell, on an ideal slab, and a missing molecule repeats in every cell. A real layer has a range of gaps, and boundaries and dirt, and can spread aside to make room. A co-reactant can also change it, as by hydrolysing a silane's remaining ligands. So these numbers don't say whether a real film grows. No barrier in a layer has been checked against a measurement. Forty cases on layers were searched again, from another seed and with twice the effort. In r²SCAN+rVV10, 76 bound states moved by 0.06 eV on average (5% of the binding), and three were lower by 0.2 to 0.9 eV. 126 reactions' tops moved by 0.15 eV (13% of their mean distance from the gas's level): 12 were lower by 0.2 to 1.3 eV, and 14 higher by 0.2 to 1.0. So the fastest rate at 250 °C moved over a hundredfold on 17 of 75 faces. Both searches share their potentials and their rules for sites, and can miss the same path. These are calculated steps on ideal slabs, and no forecast of whether or where a film grows, even where the methods agree. A rule that we built on such steps called 22 of 50 published cases of selective deposition rightly (44%), where always saying “no selectivity” gets 25."], "members": [{"member": "MoCl₅ [molybdenum pentachloride]", "r²SCAN+rVV10": -7.4, "rev-vdW-DF2": -6.84, "optB88-vdW": -6.88}, {"member": "MoO₂Cl₂ [dichlorodioxomolybdenum]", "r²SCAN+rVV10": -5.68, "rev-vdW-DF2": -5.16, "optB88-vdW": -5.29}], "agreement": {"margin": 0.1, "all methods": {"on_each_member's_sign": {"agree": 2, "disagree": 0}, "on_each_pair's_order": {"agree": 1, "disagree": 0}}, "rev-vdW-DF2 against r²SCAN+rVV10": {"on_each_member's_sign": {"agree": 2, "disagree": 0}, "on_each_pair's_order": {"agree": 1, "disagree": 0}, "mean_difference": 0.54, "mean_absolute_difference_as_percent_of_the_mean_size": 8.3, "mean_absolute_difference_in_changes_between_members_as_percent_of_their_mean_size": 2.3}, "optB88-vdW against r²SCAN+rVV10": {"on_each_member's_sign": {"agree": 2, "disagree": 0}, "on_each_pair's_order": {"agree": 1, "disagree": 0}, "mean_difference": 0.455, "mean_absolute_difference_as_percent_of_the_mean_size": 7.0, "mean_absolute_difference_in_changes_between_members_as_percent_of_their_mean_size": 7.6}}}]}